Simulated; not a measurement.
{"formula": "Y2GeRuO8", "space_group": "C2", "property": "surface energy and band edges", "of": {"face": "(0 2 1)", "terminations": ["O, with O at 0.33 Å and O at 0.41 Å beneath it as cut", "O, with O at 0.44 Å and O at 0.55 Å beneath it as cut"]}, "method": {"name": "r²SCAN on a slab", "program": "dft"}, "notes": ["The cut breaks 8.7 Y–O (2.31 to 2.43 Å), 2.2 Ge–O (1.80 Å) and 2.2 Ru–O (1.81 Å) bonds per nm², for the two new faces together.", "The slab's two sides differ, so its energy and stress are their means, and any pair of numbers is in the order of the terminations.", "The slab is bare and stoichiometric. A learned potential (PET-OMat) chose its cut.", "The remaining notes are on the crystal's structure and ground state.", "r²SCAN can choose the wrong magnetic order, or give one to a crystal that really has none."], "caution": "Some of these results are doubtful; see the notes after them.", "values": {"mean_surface_energy_J_per_m2": null, "ionisation_energy_eV": null, "electron_affinity_eV": null}, "structure": {"cell": {"a": 6.92, "b": 11.075, "c": 4.92, "beta": 131.24}, "sites": [["Y", "2a", 0, 0, 0], ["Y", "2b", 0, 0.2653, 0.5], ["Ge", "2a", 0, 0.5118, 0], ["Ru", "2b", 0, 0.724, 0.5], ["O", "4c", 0.1434, 0.8337, 0.4064], ["O", "4c", 0.1571, 0.4247, 0.9], ["O", "4c", 0.2183, 0.5976, 0.4112], ["O", "4c", 0.2259, 0.1712, 0.0533]], "relaxed_in": "r²SCAN", "starting_structure": "a guess, made by putting other elements into another crystal's structure, and relaxing or resizing it with learned potentials", "slab": {"atoms": 144, "thickness_A": 18.5, "surface_cell": {"a": 6.92, "b": 13.33, "gamma": 88.1}}}, "ground_state": {"method": "r²SCAN", "program": "dft", "energy_above_hull_meV_per_atom": 18, "magnetic_order": "antiferromagnetic"}, "notes_on_the_results": {"notes": ["As cut, the slab has an electric field inside, from a polar cut or from charge that passes between its sides, and it wasn't relaxed. Another termination of this face needn't have one. Such a field tilts a slab's levels, and makes its energy depend on its thickness. So its figures are unreliable, and none is given as a value.", "The remaining notes are on the crystal's structure and ground state.", "Without a U, the gap in r²SCAN of a compound with moments on an open d shell can be several times too narrow.", "The ground state leaves out spin–orbit coupling, which is strong on Ru, and can change or remove the moments, and with them the order and any gap."], "on_the_method": {"known_error": "None applies, since it gives no value."}}, "run_times": {"this_property": ["The learned potential PET-OMat, first guess at the structure, which DFT may not use (24 atoms): 9 s on 4 vCPUs (AMD EPYC).", "The learned potential PET-OMat, screening and relaxations of candidate slabs, 7 runs: from 80 s (at most 96 atoms, 1 face) to 9.1 min (at most 96 atoms, 10 faces) on 16 vCPUs, summing to 23 min.", "r²SCAN single point, 23 runs (spin-polarised): from 37 s (24 atoms, 5×5×5 k-mesh) to 20 min (72 atoms, 81 k-points, cell with vacuum) on 16 vCPUs (Intel Xeon), summing to 2.6 h.", "r²SCAN single point, 4 runs (spin-polarised, cell with vacuum): from 9.7 min (120 atoms, 54 k-points) to 28 min (144 atoms, 40 k-points) on 32 vCPUs (Intel Xeon), summing to 79 min.", "r²SCAN relaxation in a fixed cell, 5 runs (spin-polarised, cell with vacuum): from 2.8 min (72 atoms, 20 k-points, 2 steps) to 17 min (72 atoms, 36 k-points, 10 steps) on 16 vCPUs (Intel Xeon), summing to 32 min.", "HSE06 single point with band energies (24 atoms, 24 k-points, bands at 1 k-point, spin-polarised): 77 s on 16 vCPUs (Intel Xeon).", "r²SCAN single point with band energies (24 atoms, 24 k-points, bands at 1 k-point, spin-polarised): 49 s on 4 vCPUs (Intel Xeon).", "r²SCAN single point with band energies (24 atoms, 63 k-points, bands at 1 k-point, spin-polarised): 25 s on 16 vCPUs (Intel Xeon).", "HSE06 single point (48 atoms, 16 k-points, spin-polarised, cell with vacuum): 14 min on 16 vCPUs (Intel Xeon).", "Together these used 102 vCPU-hours.", "These runs were for 7 cuts of its faces together."]}}